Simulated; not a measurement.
{"material": "P-3m1 Ge₂Sb₂Te₅(0001) on P6₃/mmc WSe₂(0001)", "family": "junctions of semiconductors and insulators", "design": {"substrate": "WSe2", "film": "Ge2Sb2Te5", "fit": 1}, "method": "One abrupt interface between two stoichiometric slabs in vacuum, at 0 K, with the film strained to the substrate. Indices are on the axes of each space group's standard setting. Each crystal was relaxed beforehand in r²SCAN+rVV10 in VASP. The learned potential PET-MAD ranked its faces and endings, and with D3 chose the arrangement, and but for magnetic metals and some other magnets set the film's thinning and inner displacements and each slab's far face, which DFT holds as they are. r²SCAN+rVV10 in our DFT code (PAW, 480 eV, dipole correction) relaxed up to 6 Å on each side of the interface, and the same atoms of each slab alone, for up to three pairs of endings. The values are those of the pair with the highest work of separation less the cost of its two cuts, which is the potential's less what the bare slabs gain in DFT. Band edges are those of the unstrained bulk crystals in HSE06, plus any spin–orbit shift from r²SCAN in VASP, lined up by the atoms' potentials in each slab's middle, and followed to the interface along any field there.", "check_against_measurements": {"summary": "The valence offsets were compared with published measurements on 103 pairs, whatever face was measured, and the conduction offsets on 40, many of them derived from measured gaps. They were 0.91 and 0.93 eV off (root mean square). Half of the valence offsets were within 0.38 eV, but 19 missed by over 1 eV, and the worst by 3.9 eV. Sorted afterwards, those with a face that is said to be made neutral by a partly filled plane, or with a warning of a field, did no better than predicting no change, and those with a gap of over 6 eV were about 1.2 eV off. The work and the dipole are unchecked. About a fifth of the library was added after this comparison: most of its magnets, ordered alloys and semimetals, every crystal of over 24 atoms, and those with Pr, Nd or a noble gas.", "properties": {"valence offset": {"bar": "missed, with a mean error in a change of 0.92 eV, against a bar of 0.35 and 1.76 for predicting no change", "least_change_taken_as_resolved": "0.95 eV"}, "conduction offset": {"bar": "missed, with a mean error in a change of 0.70 eV, against a bar of 0.35 and 1.42 for predicting no change", "least_change_taken_as_resolved": "0.95 eV"}}}, "warnings": ["Spin–orbit coupling may close or invert Ge₂Sb₂Te₅'s gap, which these edges don't allow for, so they may be out by a few tenths of an eV.", "Ge₂Sb₂Te₅ is a small ordered cell, which stands for a crystal whose mixed atoms are usually disordered. Its gap and band edges may differ from a random one's by a few tenths of an eV.", "Nothing tests how far the two crystals would react in time, or whether this interface could be grown. Other faces, endings or oxygen contents can give very different values."], "substrate": {"formula": "WSe2", "space_group": "P6_3/mmc", "lattice_lengths_A": [3.299, 3.299, 13.083], "face": "(0001)", "cells_in_the_ending": 1, "outer_planes_before_relaxing": "Se, W at 1.7 Å", "on_the_relaxed_bare_face": "each element's outermost atom lies at a depth of 0.0 Å for Se and 1.7 Å for W", "hse06_gap_eV": 1.42, "r2scan_rvv10_gap_without_spin_orbit_coupling_eV": 1.12, "spin_orbit_coupling_included": true, "bare_ionisation_energy_eV": 5.12, "bare_electron_affinity_eV": 3.7}, "film": {"formula": "Ge2Sb2Te5", "space_group": "P-3m1", "lattice_lengths_A": [4.243, 4.243, 17.33], "face": "(0001)", "cells_in_the_ending": 1, "outer_planes_before_relaxing": "Te, Sb at 1.7 Å", "on_the_relaxed_bare_face": "each element's outermost atom lies at a depth of 0.0 Å for Te, 1.7 Å for Sb and 5.3 Å for Ge", "note": "The lattice lengths are the unstrained crystal's, and the bare levels the strained film's.", "hse06_gap_eV": 0.33, "r2scan_rvv10_gap_without_spin_orbit_coupling_eV": 0.37, "spin_orbit_coupling_included": true, "bare_ionisation_energy_eV": 4.8, "bare_electron_affinity_eV": 4.47}, "fit": "4 cells of Ge₂Sb₂Te₅(0001) on 7 of WSe₂(0001), with [1-210] along [5-4-10], in 66.0 Å² and 156 atoms; the film is strained by +2.9% and +2.9% in the plane and −2.7% along its normal", "values": {"valence_offset_eV": 0.33, "conduction_offset_eV": -0.75, "work_of_separation_J_per_m2": 0.27, "shortest_distance_across_A": 3.61, "interface_dipole_eV": 0.02, "alignment": "straddling (type I), with the lower conduction edge in Ge₂Sb₂Te₅ and the higher valence edge in Ge₂Sb₂Te₅"}, "standard_errors": {}, "definitions": {"valence_offset_eV": "The film's valence edge less the substrate's.", "conduction_offset_eV": "The film's conduction edge less the substrate's.", "work_of_separation_J_per_m2": "The energy to part the interface into two relaxed slabs, with the film still strained.", "shortest_distance_across_A": "The shortest distance between an atom of the substrate and one of the film.", "interface_dipole_eV": "How far joining raises the film's levels against the substrate's, from where a common vacuum level puts them."}, "search": ["the learned potential PET-MAD, with D3's dispersion, relaxed 32 placings, and has a work of separation of 0.29 J/m² for this one", "WSe₂ ends, before relaxing and in one cell of its face, in Se, W at 1.7 Å", "Ge₂Sb₂Te₅ ends, before relaxing and in one cell of its face, in Te, Sb at 1.7 Å"], "other_endings": [], "bonding": "shortest distance across 3.61 Å (Te–Se, the film's atom first); contacts within 1.17 times their covalent radii and 0.7 Å of both atoms' shortest: none", "structure": {"cell_A": [[-1.65, 8.572, 0.0], [-6.599, -5.715, 0.0], [0.0, 0.0, 71.68]], "symbols": "Se W Se Se W Se Se W Se Se W Se Se W Se Se W Se Se W Se Se W Se Se W Se Se W Se Se W Se Se W Se Se W Se Se W Se Se W Se Se W Se Se W Se Se W Se Se W Se Se W Se Se W Se Se W Se Se W Se Se W Se Se W Se Se W Se Se W Se Se W Se Te Sb Te Ge Te Ge Te Sb Te Te Sb Te Ge Te Ge Te Sb Te Te Sb Te Ge Te Ge Te Sb Te Te Sb Te Ge Te Ge Te Sb Te Te Sb Te Ge Te Ge Te Sb Te Te Sb Te Ge Te Ge Te Sb Te Te Sb Te Ge Te Ge Te Sb Te Te Sb Te Ge Te Ge Te Sb Te", "substrate_atoms": 84, "positions_from_the_learned_potential_A": [[-3.29, -1.91, 7.14], [-4.95, -0.96, 8.8], [-3.3, -1.91, 10.46], [-4.95, -0.95, 13.78], [-3.3, -1.9, 15.44], [-4.95, -0.95, 17.11], [-3.3, -1.9, 20.32], [-4.95, -0.95, 21.98], [-3.3, -1.9, 23.65], [-4.95, -0.95, 26.96], [-3.3, -1.9, 28.62], [-4.95, -0.95, 30.27], [-4.94, 0.95, 7.14], [-6.59, 1.9, 8.8], [-4.95, 0.95, 10.46], [-6.6, 1.9, 13.78], [-4.95, 0.95, 15.44], [-6.6, 1.9, 17.11], [-4.95, 0.95, 20.32], [-6.6, 1.9, 21.98], [-4.95, 0.95, 23.65], [-6.6, 1.91, 26.96], [-4.95, 0.96, 28.62], [-6.6, 1.9, 30.29], [-1.64, 0.95, 7.14], [-3.3, 1.9, 8.8], [-1.65, 0.95, 10.46], [-3.3, 1.9, 13.78], [-1.65, 0.95, 15.44], [-3.3, 1.9, 17.11], [-1.65, 0.95, 20.32], [-3.3, 1.9, 21.98], [-1.65, 0.95, 23.65], [-3.3, 1.91, 26.96], [-1.65, 0.96, 28.63], [-3.31, 1.91, 30.29], [-3.29, 3.8, 7.14], [-4.95, 4.76, 8.8], [-3.3, 3.8, 10.46], [-4.95, 4.76, 13.78], [-3.3, 3.81, 15.44], [-4.95, 4.76, 17.11], [-3.3, 3.81, 20.32], [-4.95, 4.76, 21.98], [-3.3, 3.81, 23.65], [-4.95, 4.76, 26.96], [-3.3, 3.81, 28.63], [-4.94, 4.77, 30.29], [-6.59, 3.8, 7.14], [-6.59, -3.82, 8.8], [-6.59, 3.8, 10.46], [-6.6, -3.81, 13.78], [-6.6, 3.81, 15.44], [-6.6, -3.81, 17.11], [-6.6, 3.81, 20.32], [-6.6, -3.81, 21.98], [-6.6, 3.81, 23.65], [-6.6, -3.81, 26.96], [-6.59, 3.81, 28.63], [-6.59, -3.81, 30.29], [-6.59, -1.91, 7.14], [-1.65, 4.76, 8.8], [-6.59, -1.91, 10.46], [-1.65, 4.76, 13.78], [-6.6, -1.9, 15.44], [-1.65, 4.76, 17.11], [-6.6, -1.9, 20.32], [-1.65, 4.76, 21.98], [-6.6, -1.9, 23.65], [-1.65, 4.76, 26.96], [-6.6, -1.91, 28.62], [-1.64, 4.76, 30.29], [-1.64, 6.66, 7.14], [-1.65, -0.96, 8.8], [-1.65, 6.66, 10.46], [-1.65, -0.95, 13.78], [-1.65, 6.67, 15.44], [-1.65, -0.95, 17.11], [-1.65, 6.67, 20.32], [-1.65, -0.95, 21.98], [-1.65, 6.67, 23.65], [-1.65, -0.95, 26.96], [-1.65, 6.67, 28.63], [-1.65, -0.94, 30.29], [-5.66, -3.39, 64.54], [-8.14, 2.81, 62.89], [-1.54, 1.85, 60.93], [-5.66, -3.39, 59.3], [-8.14, 2.8, 57.61], [-1.54, 1.85, 55.93], [-5.66, -3.39, 54.3], [-8.14, 2.8, 52.33], [-1.54, 1.85, 50.68], [-5.66, -3.39, 47.68], [-8.14, 2.8, 46.03], [-1.54, 1.85, 44.06], [-5.66, -3.39, 42.44], [-8.14, 2.8, 40.75], [-1.54, 1.85, 39.07], [-5.66, -3.39, 37.43], [-8.13, 2.8, 35.45], [-1.55, 1.85, 33.81], [-3.19, 3.76, 64.54], [-4.01, 1.38, 62.89], [-5.66, 3.28, 60.93], [-3.19, 3.75, 59.3], [-4.01, 1.37, 57.61], [-5.66, 3.28, 55.93], [-3.19, 3.75, 54.3], [-4.02, 1.37, 52.33], [-5.66, 3.28, 50.68], [-3.19, 3.75, 47.68], [-4.01, 1.37, 46.03], [-5.66, 3.28, 44.06], [-3.19, 3.75, 42.44], [-4.01, 1.37, 40.75], [-5.66, 3.28, 39.07], [-3.18, 3.75, 37.44], [-4.0, 1.38, 35.47], [-5.65, 3.28, 33.81], [-6.49, 0.9, 64.54], [-7.31, -1.48, 62.89], [-2.36, 6.14, 60.93], [-6.49, 0.9, 59.3], [-7.31, -1.49, 57.61], [-2.37, 6.14, 55.93], [-6.49, 0.9, 54.3], [-7.32, -1.48, 52.33], [-2.36, 6.14, 50.68], [-6.49, 0.89, 47.68], [-7.31, -1.49, 46.03], [-2.36, 6.13, 44.06], [-6.49, 0.9, 42.44], [-7.31, -1.49, 40.75], [-2.37, 6.14, 39.07], [-6.5, 0.9, 37.43], [-7.31, -1.48, 35.47], [-2.36, 6.14, 33.81], [-2.36, -0.53, 64.54], [-4.84, 5.66, 62.89], [-4.84, -1.01, 60.93], [-2.37, -0.53, 59.3], [-4.84, 5.66, 57.61], [-4.84, -1.01, 55.93], [-2.36, -0.53, 54.3], [-4.84, 5.66, 52.33], [-4.84, -1.01, 50.68], [-2.36, -0.53, 47.68], [-4.84, 5.66, 46.03], [-4.84, -1.01, 44.06], [-2.37, -0.53, 42.44], [-4.84, 5.66, 40.75], [-4.84, -1.01, 39.07], [-2.36, -0.53, 37.43], [-4.83, 5.65, 35.47], [-4.83, -1.01, 33.85]], "relaxed_positions_A": [[-3.29, -1.91, 7.14], [-4.95, -0.96, 8.8], [-3.3, -1.91, 10.46], [-4.95, -0.95, 13.78], [-3.3, -1.9, 15.44], [-4.95, -0.95, 17.11], [-3.3, -1.9, 20.32], [-4.95, -0.95, 21.98], [-3.3, -1.9, 23.65], [-4.95, -0.95, 26.93], [-3.3, -1.9, 28.6], [-4.95, -0.95, 30.24], [-4.94, 0.95, 7.14], [-6.59, 1.9, 8.8], [-4.95, 0.95, 10.46], [-6.6, 1.9, 13.78], [-4.95, 0.95, 15.44], [-6.6, 1.9, 17.11], [-4.95, 0.95, 20.32], [-6.6, 1.9, 21.98], [-4.95, 0.95, 23.65], [-6.6, 1.91, 26.94], [-4.95, 0.96, 28.6], [-6.6, 1.9, 30.27], [-1.64, 0.95, 7.14], [-3.3, 1.9, 8.8], [-1.65, 0.95, 10.46], [-3.3, 1.9, 13.78], [-1.65, 0.95, 15.44], [-3.3, 1.9, 17.11], [-1.65, 0.95, 20.32], [-3.3, 1.9, 21.98], [-1.65, 0.95, 23.65], [-3.3, 1.91, 26.94], [-1.65, 0.96, 28.61], [-3.31, 1.91, 30.27], [-3.29, 3.8, 7.14], [-4.95, 4.76, 8.8], [-3.3, 3.8, 10.46], [-4.95, 4.76, 13.78], [-3.3, 3.81, 15.44], [-4.95, 4.76, 17.11], [-3.3, 3.81, 20.32], [-4.95, 4.76, 21.98], [-3.3, 3.81, 23.65], [-4.95, 4.76, 26.94], [-3.3, 3.81, 28.61], [-4.95, 4.77, 30.27], [-6.59, 3.8, 7.14], [-6.59, -3.82, 8.8], [-6.59, 3.8, 10.46], [-6.6, -3.81, 13.78], [-6.6, 3.81, 15.44], [-6.6, -3.81, 17.11], [-6.6, 3.81, 20.32], [-6.6, -3.81, 21.98], [-6.6, 3.81, 23.65], [-6.6, -3.81, 26.94], [-6.6, 3.81, 28.61], [-6.59, -3.8, 30.27], [-6.59, -1.91, 7.14], [-1.65, 4.76, 8.8], [-6.59, -1.91, 10.46], [-1.65, 4.76, 13.78], [-6.6, -1.9, 15.44], [-1.65, 4.76, 17.11], [-6.6, -1.9, 20.32], [-1.65, 4.76, 21.98], [-6.6, -1.9, 23.65], [-1.65, 4.77, 26.94], [-6.6, -1.91, 28.59], [-1.64, 4.76, 30.27], [-1.64, 6.66, 7.14], [-1.65, -0.96, 8.8], [-1.65, 6.66, 10.46], [-1.65, -0.95, 13.78], [-1.65, 6.67, 15.44], [-1.65, -0.95, 17.11], [-1.65, 6.67, 20.32], [-1.65, -0.95, 21.98], [-1.65, 6.67, 23.65], [-1.65, -0.95, 26.94], [-1.65, 6.67, 28.61], [-1.65, -0.95, 30.27], [-5.65, -3.37, 64.56], [-8.13, 2.83, 62.91], [-1.53, 1.87, 60.95], [-5.66, -3.37, 59.31], [-8.13, 2.82, 57.63], [-1.53, 1.87, 55.94], [-5.65, -3.37, 54.32], [-8.13, 2.82, 52.35], [-1.53, 1.87, 50.7], [-5.65, -3.37, 47.7], [-8.13, 2.82, 46.05], [-1.53, 1.87, 44.08], [-5.66, -3.37, 42.46], [-8.13, 2.82, 40.77], [-1.53, 1.87, 39.08], [-5.66, -3.4, 37.43], [-8.12, 2.83, 35.46], [-1.55, 1.83, 33.81], [-3.18, 3.77, 64.56], [-4.0, 1.4, 62.91], [-5.65, 3.3, 60.95], [-3.18, 3.77, 59.31], [-4.0, 1.39, 57.63], [-5.66, 3.3, 55.94], [-3.18, 3.77, 54.32], [-4.01, 1.39, 52.35], [-5.65, 3.3, 50.7], [-3.18, 3.77, 47.7], [-4.0, 1.39, 46.05], [-5.65, 3.3, 44.08], [-3.18, 3.77, 42.46], [-4.0, 1.39, 40.77], [-5.66, 3.3, 39.08], [-3.19, 3.74, 37.44], [-3.99, 1.41, 35.48], [-5.66, 3.27, 33.81], [-6.48, 0.92, 64.56], [-7.3, -1.46, 62.91], [-2.35, 6.15, 60.95], [-6.48, 0.91, 59.31], [-7.3, -1.47, 57.63], [-2.36, 6.16, 55.94], [-6.48, 0.92, 54.32], [-7.31, -1.46, 52.35], [-2.35, 6.15, 50.7], [-6.48, 0.91, 47.7], [-7.3, -1.47, 46.05], [-2.35, 6.15, 44.08], [-6.48, 0.91, 42.46], [-7.3, -1.47, 40.77], [-2.36, 6.16, 39.08], [-6.5, 0.88, 37.43], [-7.31, -1.45, 35.48], [-2.36, 6.13, 33.81], [-2.35, -0.51, 64.56], [-4.83, 5.68, 62.91], [-4.83, -0.99, 60.95], [-2.36, -0.51, 59.31], [-4.83, 5.68, 57.63], [-4.83, -0.99, 55.94], [-2.35, -0.51, 54.32], [-4.83, 5.68, 52.35], [-4.83, -0.99, 50.7], [-2.35, -0.51, 47.7], [-4.83, 5.68, 46.05], [-4.83, -0.99, 44.08], [-2.36, -0.51, 42.46], [-4.83, 5.68, 40.77], [-4.83, -0.99, 39.08], [-2.37, -0.54, 37.44], [-4.82, 5.69, 35.49], [-4.84, -1.03, 33.85]], "largest_force_eV_per_A": 0.032}, "run_times": ["structure search with the learned potential PET-MAD and D3 (156 atoms): 205 s on 16 vCPUs (AMD EPYC).", "r²SCAN+rVV10 potentials and edges of a bulk crystal in our DFT code, 2 runs (6 to 9 atoms): 6 to 9 s each on 16 vCPUs (AMD EPYC).", "HSE06 band edges of a bulk crystal in our DFT code, 2 runs (6 to 9 atoms): 15 to 17 s each on 16 vCPUs (AMD EPYC).", "r²SCAN+rVV10 relaxation of a slab in our DFT code, 3 runs (72 to 156 atoms): 36 to 422 s each on 16 vCPUs (AMD EPYC).", "r²SCAN+rVV10 single point of a slab in our DFT code (156 atoms): 301 s on 60 vCPUs (AMD EPYC).", "r²SCAN+rVV10 single point of a slab in our DFT code, 2 runs (72 to 84 atoms): 111 to 139 s each on 16 vCPUs (AMD EPYC)."]}